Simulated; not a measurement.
{"material": "Fm-3m HoTe(100) on P6₃mc CdS(10-10)", "family": "metals on semiconductors and insulators", "design": {"substrate": "CdS", "film": "HoTe", "fit": 1}, "method": "One abrupt interface between two stoichiometric slabs in vacuum, at 0 K, with the film strained to the substrate. Indices are on the axes of each space group's standard setting. Each crystal was relaxed beforehand in r²SCAN+rVV10 in VASP. The learned potential PET-MAD ranked its faces and endings, and with D3 chose the arrangement, and but for magnetic metals and some other magnets set the film's thinning and inner displacements and each slab's far face, which DFT holds as they are. r²SCAN+rVV10 in our DFT code (PAW, 480 eV, dipole correction) relaxed up to 6 Å on each side of the interface, and the same atoms of each slab alone, for up to three pairs of endings. The values are those of the pair with the highest work of separation less the cost of its two cuts, which is the potential's less what the bare slabs gain in DFT. Band edges are those of the unstrained bulk crystals in HSE06, plus any spin–orbit shift from r²SCAN in VASP, lined up by the atoms' potentials in each slab's middle, and followed to the interface along any field there.", "check_against_measurements": {"summary": "The barriers were compared with published measurements on 249 pairs, whatever face was measured and with a pair's two barriers related by its measured gap, and were 0.45 eV off for electrons and 0.53 for holes (root mean square), with the largest misses on wide gaps. Their differences between two substrates under one metal beat predicting none, though for electrons only narrowly without the gaps of over 5 eV, but those between two metals on one substrate didn't: they were 0.44 eV off against 0.38, though 70% of those measured at 0.2 eV or more had the right sign. The works were compared with those of 62 pairs, mostly from liquid drops on ceramics or glass and then raised by 28% (the median by which the solid metals' calculated surface energies exceed their liquids' measured surface tensions), and were 0.76 J/m² too high on average, most of all on nitrides, SiC and diamond, and their differences were worse than predicting none (1.04 against 0.54 J/m²). The dipole is unchecked. Where two metals' barriers were calculated to differ by 0.65 eV or more, the measured difference was typically a third of that, so a ranking of metals is the calculation's, and may not hold in real contacts. The 25 electron barriers that were calculated at 0.6 eV or less, with 1.5 eV or more for holes, were 0.5 eV too low on average. About a fifth of the library was added after this comparison: most of its magnets, ordered alloys and semimetals, every crystal of over 24 atoms, and those with Pr, Nd or a noble gas. Eleven electron barriers with those metals, seven of them Cr's, were then 0.77 eV off, or 0.43 without Cr on BN, which was 2.2 eV too low. Three more were stopped unfinished.", "properties": {"electron barrier": {"bar": "missed, with an error in a change of substrate of 0.63 eV, against a bar of 0.40 and 1.31 for predicting no change", "least_change_taken_as_resolved": "0.65 eV"}, "hole barrier": {"bar": "missed, with an error in a change of substrate of 0.80 eV, against a bar of 0.40 and 1.71 for predicting no change", "least_change_taken_as_resolved": "0.8 eV"}}, "failed": {"a barrier's change between two metals on one substrate": "an error of 0.44 eV, against a bar of 0.40 and 0.38 for predicting no change", "work of separation": "an error in a change of 1.04 J/m², against a bar of 0.45 and 0.54 for predicting no change"}}, "known_limit": "Against measurements of liquid metals on crystals with a gap, this method's works of separation did worse than predicting no change. They are those of ideal, clean faces, and can be many times the measured ones, above all on diamond, SiC and nitrides. Where our DFT code holds a lanthanide's 4f shell in the core, it uses pslibrary's PAW files with an added f projector. That projector was set by agreement with VASP, so a repeat in VASP isn't wholly independent.", "warnings": ["The 4f electrons of Ho are held in the core, as for a trivalent atom, by pslibrary's PAW files with an added f projector that was set by agreement with VASP.", "Nothing tests how far the two crystals would react in time, or whether this interface could be grown. Other faces, endings or oxygen contents can give very different values."], "caution": "Some of these results are doubtful; see the notes after them.", "substrate": {"formula": "CdS", "space_group": "P6_3mc", "lattice_lengths_A": [4.149, 4.149, 6.761], "face": "(10-10)", "cells_in_the_ending": 1, "outer_planes_before_relaxing": "CdS, CdS at 1.2 Å", "on_the_relaxed_bare_face": "each element's outermost atom lies at a depth of 0.0 Å for S and 0.8 Å for Cd", "hse06_gap_eV": 2.19, "r2scan_rvv10_gap_without_spin_orbit_coupling_eV": 1.59, "spin_orbit_coupling_included": true, "bare_ionisation_energy_eV": 6.74, "bare_electron_affinity_eV": 4.54}, "film": {"formula": "HoTe", "space_group": "Fm-3m", "lattice_lengths_A": [6.089, 6.089, 6.089], "face": "(100)", "cells_in_the_ending": 1, "outer_planes_before_relaxing": "HoTe, HoTe at 3.0 Å", "on_the_relaxed_bare_face": "each element's outermost atom lies at a depth of 0.0 Å for Te and 0.7 Å for Ho", "note": "The lattice lengths are the unstrained crystal's, and the bare levels the strained film's.", "bare_work_function_eV": 3.32}, "fit": "3 cells of HoTe(100) on 2 of CdS(10-10), with [011] along [1-210], in 56.1 Å² and 72 atoms; the film is strained by +4.7% and −3.6% in the plane and +0.1% along its normal", "values": {"electron_barrier_eV": 0.26, "hole_barrier_eV": 1.93, "work_of_separation_J_per_m2": 0.85, "shortest_distance_across_A": 2.64, "interface_dipole_eV": -1.49}, "standard_errors": {"electron_barrier_eV": 0.2, "hole_barrier_eV": 0.2, "interface_dipole_eV": 0.2}, "definitions": {"electron_barrier_eV": "The substrate's conduction edge less the Fermi level.", "hole_barrier_eV": "The Fermi level less the substrate's valence edge.", "work_of_separation_J_per_m2": "The energy to part the interface into two relaxed slabs, with the film still strained.", "shortest_distance_across_A": "The shortest distance between an atom of the substrate and one of the film.", "interface_dipole_eV": "How far joining raises the film's levels against the substrate's, from where a common vacuum level puts them.", "standard_errors": "Rough allowances for tied endings, a field in a slab, charge in r²SCAN's bands or a semimetal's gap on the k-mesh. They aren't statistical, and leave out the method's own error."}, "search": ["the learned potential PET-MAD, with D3's dispersion, relaxed 32 placings, and has a work of separation of 0.72 J/m² for this one", "CdS ends, before relaxing and in one cell of its face, in CdS, CdS at 1.2 Å", "HoTe ends, before relaxing and in one cell of its face, in HoTe, HoTe at 3.0 Å", "the potential has no spin, and was given Y in place of Ho"], "other_endings": [], "bonding": "shortest distance across 2.64 Å (Ho–S, the film's atom first); contacts within 1.17 times their covalent radii and 0.7 Å of both atoms' shortest: Ho–S 3.6 per nm² at 2.64–2.76 Å, Ho–Cd 1.8 per nm² at 3.00 Å", "structure": {"cell_A": [[4.149, 0.0, 0.0], [0.0, 13.522, 0.0], [0.0, 0.0, 44.8]], "symbols": "Cd S Cd S Cd S Cd S Cd S Cd S Cd S Cd S Cd S Cd S Cd S Cd S Cd S Cd S Cd S Cd S Cd S Cd S Cd S Cd S Cd S Cd S Cd S Cd S Ho Te Ho Te Ho Te Ho Te Ho Te Ho Te Ho Te Ho Te Ho Te Ho Te Ho Te Ho Te", "substrate_atoms": 48, "positions_from_the_learned_potential_A": [[2.08, 13.07, 7.29], [2.07, 4.02, 6.54], [0.0, 3.36, 7.78], [0.0, 0.77, 7.93], [0.0, 13.47, 10.35], [0.0, 4.18, 10.25], [2.07, 3.38, 11.47], [2.07, 0.84, 11.47], [2.07, 0.0, 13.87], [2.07, 4.22, 13.87], [0.0, 3.38, 15.07], [0.0, 0.84, 15.07], [4.15, 0.0, 17.46], [4.15, 4.22, 17.46], [2.07, 3.38, 18.66], [2.07, 0.84, 18.66], [2.07, 0.0, 21.06], [2.07, 4.22, 21.06], [0.0, 3.44, 22.26], [0.0, 0.87, 22.25], [0.0, 0.09, 24.61], [0.0, 4.12, 24.71], [2.08, 3.31, 26.04], [2.08, 0.53, 25.98], [2.08, 6.3, 7.29], [2.07, 10.78, 6.54], [0.0, 10.13, 7.78], [0.0, 7.54, 7.93], [0.0, 6.71, 10.35], [0.0, 10.94, 10.25], [2.07, 10.14, 11.47], [2.07, 7.6, 11.47], [2.07, 6.76, 13.87], [2.07, 10.98, 13.87], [0.0, 10.14, 15.07], [0.0, 7.6, 15.07], [4.15, 6.76, 17.46], [4.15, 10.98, 17.46], [2.07, 10.14, 18.66], [2.07, 7.6, 18.66], [2.07, 6.76, 21.06], [2.07, 10.98, 21.06], [0.0, 10.03, 22.07], [4.15, 7.52, 22.36], [4.15, 6.66, 24.77], [0.01, 11.05, 24.42], [2.09, 10.04, 25.26], [2.08, 7.69, 25.98], [4.15, 1.7, 37.64], [2.08, 3.95, 38.26], [2.08, 3.94, 35.14], [0.0, 1.69, 34.7], [0.0, 1.7, 31.63], [2.08, 3.95, 32.07], [2.07, 3.98, 29.12], [4.15, 1.82, 28.63], [4.15, 10.71, 37.64], [2.08, 12.96, 38.26], [2.08, 12.96, 35.14], [0.0, 10.71, 34.7], [4.15, 10.69, 31.4], [2.08, 12.93, 31.76], [2.07, 13.11, 28.54], [4.15, 10.72, 28.31], [4.15, 6.2, 37.64], [2.08, 8.45, 38.26], [2.08, 8.45, 35.14], [0.0, 6.2, 34.7], [0.0, 6.21, 31.59], [2.08, 8.47, 31.84], [2.07, 8.33, 28.68], [4.15, 6.1, 28.56]], "relaxed_positions_A": [[2.08, 13.07, 7.29], [2.07, 4.02, 6.54], [0.0, 3.36, 7.78], [0.0, 0.77, 7.93], [0.0, 13.47, 10.35], [0.0, 4.18, 10.25], [2.07, 3.38, 11.47], [2.07, 0.84, 11.47], [2.07, 0.0, 13.87], [2.07, 4.22, 13.87], [0.0, 3.38, 15.07], [0.0, 0.84, 15.07], [4.15, 0.0, 17.46], [4.15, 4.22, 17.46], [2.07, 3.38, 18.66], [2.07, 0.84, 18.66], [2.07, 0.0, 21.06], [2.07, 4.22, 21.06], [-0.0, 3.44, 22.28], [0.0, 0.87, 22.26], [0.0, 0.05, 24.64], [0.0, 4.18, 24.66], [2.08, 3.42, 26.1], [2.08, 0.46, 26.02], [2.08, 6.3, 7.29], [2.07, 10.78, 6.54], [0.0, 10.13, 7.78], [0.0, 7.54, 7.93], [0.0, 6.71, 10.35], [0.0, 10.94, 10.25], [2.07, 10.14, 11.47], [2.07, 7.6, 11.47], [2.07, 6.76, 13.87], [2.07, 10.98, 13.87], [0.0, 10.14, 15.07], [0.0, 7.6, 15.07], [4.15, 6.76, 17.46], [4.15, 10.98, 17.46], [2.07, 10.14, 18.66], [2.07, 7.6, 18.66], [2.07, 6.76, 21.06], [2.07, 10.98, 21.06], [0.0, 10.04, 22.13], [4.15, 7.53, 22.33], [4.15, 6.71, 24.79], [0.0, 11.01, 24.46], [2.08, 10.17, 25.52], [2.08, 7.72, 26.01], [4.15, 1.66, 37.62], [2.08, 3.92, 38.24], [2.08, 3.91, 35.12], [0.0, 1.66, 34.69], [0.01, 1.56, 31.72], [2.08, 3.89, 32.01], [2.08, 4.02, 29.04], [4.15, 1.77, 28.75], [4.15, 10.68, 37.62], [2.08, 12.93, 38.24], [2.08, 12.93, 35.12], [0.0, 10.68, 34.69], [4.15, 10.58, 31.33], [2.08, 12.82, 31.78], [2.08, 13.03, 28.49], [4.15, 10.73, 28.3], [4.15, 6.17, 37.62], [2.08, 8.42, 38.24], [2.08, 8.42, 35.12], [0.0, 6.17, 34.69], [0.01, 6.23, 31.67], [2.08, 8.44, 31.86], [2.08, 8.41, 28.68], [4.15, 6.16, 28.65]], "largest_force_eV_per_A": 0.073}, "notes_on_the_results": {"warnings": ["The Fermi level has reached r²SCAN's own conduction band, whose carriers hold it back, so the barriers are less sure. The edges are read just behind the relaxed atoms."]}, "run_times": ["structure search with the learned potential PET-MAD and D3 (72 atoms): 124 s on 16 vCPUs (AMD EPYC).", "r²SCAN+rVV10 potentials and edges of a bulk crystal in our DFT code (4 atoms): 5 s on 16 vCPUs (Intel Xeon).", "HSE06 band edges of a bulk crystal in our DFT code (4 atoms): 23 s on 16 vCPUs (Intel Xeon).", "r²SCAN+rVV10 relaxation of a slab in our DFT code, 3 runs (24 to 72 atoms): 31 to 328 s each on 16 vCPUs (AMD EPYC, Intel Xeon).", "r²SCAN+rVV10 single point of a slab in our DFT code, 3 runs (24 to 72 atoms): 57 to 390 s each on 16 vCPUs (Intel Xeon)."]}